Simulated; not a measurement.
{"film": "amorphous In–Ga–Zn oxide (In:Ga:Zn = 1:2:1)", "defect": "one added F", "series": "Added F atoms in amorphous In–Ga–Zn oxide (In:Ga:Zn = 1:2:1), from site to site", "method": "Plane-wave PAW DFT in our DFT code, at the one k-point (¼, ¼, ¼) and at the film's own fixed lattice. r²SCAN found the structures, with the middle of a smooth cutoff at 330 eV in the searches and then at 540 eV. HSE06, DD-PBE0 and HISS are single points at those structures, at 510 eV. DD-PBE0 has 1/ε∞ = 0.287 of exact exchange, by the film's calculated ε∞, and HISS is a double range-separated hybrid. An even number of electrons was relaxed without spin, and then tested for a lower magnetic state in r²SCAN, but not in the hybrids. \"HSE06, relaxed\" is no single point, but has each structure converged again in HSE06. At each charge DFT relaxed starting structures about the site. Where a first round of those gave a form of the wanted sort, with an even number of electrons, a learned potential proposed more. The lowest form of that sort was taken, which needn't be the lowest in the cell. Where hops were searched, it then settled, step by step, into any lower minimum that it reaches with its charge kept, either over less than 0.2 eV or, if that minimum is no hop away, by a way no higher than its lowest hop. The film wasn't annealed about it. Only the ion F⁻ was searched, between the film's atoms or in the place of an O that it pushes out. The first starts lay within about 3.5 Å of the chosen O, and were followed wherever they relaxed to. A hop moves the defect by over 1.5 Å, or changes which anions are bonded to each other. It keeps its charge all the way, and in r²SCAN has a barrier back of at least 0.15 eV. Ways on which the charge leaves for a band weren't aimed at, and don't count. A move of under 2.5 Å counts only if the ion both loses a metal and gains one. Changing places with an O was hardly searched. A hop may only cross the void that it's in, and leaving that can take several times as much, so the lowest doesn't show how mobile it is. A hop's barrier is r²SCAN's highest saddle over the start, with no zero-point energy or correction for images. Where it has several, those within 0.1 eV of that one were tested too, and some lower ones, as where its prefactor is large. Its rate adds the waiting time over any of them that lengthens the wait by a quarter or more in some method. An untested one may still be the slowest. A rate is along that one way, and counts no time in any minimum but the start. A hop's end may fall further. A single hop may be undone, so these aren't the activation energies of diffusion. Climbing-image nudged elastic bands (NEBs) ran towards the likeliest neighbouring minima. A saddle was sought at each hump, and any that converged was relaxed down both sides, until saddles, or NEBs with no hump, joined the two ends, or a few rounds had run. The lowest hops found are given, with each sort of end in turn. Rates are from harmonic transition-state theory with quantum modes and no thermal expansion, times Skodje and Truhlar's tunnelling factor for a parabolic barrier. A prefactor is one saddle's rate divided by exp(−barrier/kT), so it includes the zero-point energy, which the barrier leaves out. Every method's rate has r²SCAN's prefactor, in which any other mode within 15 cm⁻¹ of zero counts as 15. The modes are the whole cell's, at the lower cutoff. Structures and charges are r²SCAN's. A way that was still unjoined after a few rounds of NEBs was dropped, unless those put it under every joined hop, in which case more were run. In, Ga and Zn count as bonded to O, F or N within 2.65, 2.35 and 2.5 Å, and to Cl within 0.35 more. Two anions are bonded within 2.1 Å, or 2.3 with Cl. A metal's count of O leaves out an added O₂. Its bond to O is broken or made if it passes that length by 0.15 Å on both sides.", "film's_making": "The film is modelled by 8 cubic, periodic and stoichiometric cells of 171 atoms, with no surface and no hydrogen of their own. A learned potential cooled each from a melt, at 10 K/ps from 1,900 to 700 K, at no pressure. r²SCAN relaxed the cells to zero pressure, though a cube keeps a shear stress of about 1 GPa, and aged them: it put a vacancy (neutral, and +2) or a proton at each O, or a hydride beside each metal atom, relaxed, undid that and relaxed again, and kept any form that was over 0.04 eV lower with no O–O or metal–metal bond. A wider search can still find lower ones. A sputtered or ALD film isn't made so, and its structure may differ.", "known_errors": "At 14 sites of seven such defects in two compositions, r²SCAN's search was repeated with about twice the starts and paths. Two, of F and Cl in an O's place, found lower starts and hadn't ended. Of the others' 14 lowest barriers, eight stayed within 0.05 eV, and six fell, by 3 to 23%, so a lower hop is often missed. Converged again in cells four times as large, in r²SCAN at the lower cutoff, 13 barriers moved by 0.06 eV (root mean square; 4% of their mean), and one of them by about 20%. Another, which moves 26 atoms, didn't converge there. At the same structures, 94 r²SCAN barriers, none of them O₂'s, differed in VASP by 0.05 eV (root mean square; 4% of their mean), and the oxide ion's by 9%. Against the RPA at the same structures, 131 barriers of F, Cl, N₂ and the oxide ion differed by 8% in r²SCAN, 4% in HSE06, 5% in DD-PBE0 and 14% in HISS (root mean squares, over their mean of 1.3 eV). These defects' prefactors weren't tested, and nor was the harmonic approximation.", "lab_check": "We know of no measured barrier or rate that is surely this defect's, so these values are unchecked.", "cell": {"atoms": "In18 Ga36 Zn18 O99", "side_Å": 13.03, "film's_density_g/cm³": 5.66}, "site": "cell 5, site 157, an O that was chosen at random, apart from its cell's others, though its defect then led to a lower form of the cell", "charges": [{"charge": "−1", "start": {"it_is": "a fluoride ion", "its_anions": [{"atom": "F", "its_metals_(and_how_many_O_each_has)": "Ga at 1.94 Å (4 O), Ga at 2.04 Å (4 O)", "Bader_charge_e": -0.8}]}, "search": "21 relaxations at neighbouring places, 12 NEBs and 11 saddles, some of which may be the same", "hops": [{"hop": "F moves to another place", "its_move_Å": 3.83, "its_metals": {"kept": "none", "lost": "Ga2", "gained": "Ga2"}, "saddles_on_the_way": 1, "film's_change": {"furthest_move": "F by 3.83 Å", "move_over_0.5_Å": "1 F and 3 O", "bonds_made": "1 Ga–O and 1 Zn–O"}, "saddle": {"its_unstable_mode_moves_most": "F", "its_anions": [{"atom": "F", "its_metals_(and_how_many_O_each_has)": "Ga at 1.96 Å (4 O), Zn at 2.12 Å (4 O), In at 2.42 Å (5 O)", "Bader_charge_e": -0.81}], "atoms_within_3.5_Å_of_the_moving_F_xyz": "F 0.00 0.00 0.00; Ga -1.74 0.88 -0.19; Zn 1.64 -0.70 1.15; In 1.00 0.31 -2.18; O -1.15 0.52 -2.12; O -1.89 0.54 1.70; O 2.47 -0.08 -0.78; O 0.15 -0.58 2.61; Ga -1.62 -1.32 2.23; Ga -0.59 1.25 2.99; O -3.25 -0.10 -0.61; O 1.62 -2.73 1.17; O -1.41 -2.85 1.19; O -1.98 2.65 -0.84; O 0.66 2.44 -2.34", "imaginary_wavenumber_cm⁻¹": 68}, "end": {"it_is": "a fluoride ion", "its_anions": [{"atom": "F", "its_metals_(and_how_many_O_each_has)": "Ga at 1.98 Å (5 O), Ga at 2.05 Å (4 O)", "Bader_charge_e": -0.81}]}, "end_over_the_start_eV": {"r²SCAN": 0.37, "HSE06": 0.4, "DD-PBE0": 0.4, "HISS": 0.4, "HSE06, relaxed": 0.41}, "barrier_eV": {"r²SCAN": 1.11, "HSE06": 1.17, "DD-PBE0": 1.2, "HISS": 1.31, "HSE06, relaxed": 1.17}, "barrier's_range_across_methods": {"eV": 0.2, "percent_of_their_mean": 17}, "zero-point_change_eV": -0.04, "rates": {"100 °C": {"prefactor_THz": 15.0, "log10_of_the_rate_per_second": {"r²SCAN": -1.9, "HSE06": -2.7, "DD-PBE0": -3.0, "HISS": -4.6, "HSE06, relaxed": -2.7}, "range_in_decades": 2.7}, "250 °C": {"prefactor_THz": 13.0, "log10_of_the_rate_per_second": {"r²SCAN": 2.4, "HSE06": 1.8, "DD-PBE0": 1.6, "HISS": 0.5, "HSE06, relaxed": 1.8}, "range_in_decades": 1.9}, "400 °C": {"prefactor_THz": 13.0, "log10_of_the_rate_per_second": {"r²SCAN": 4.8, "HSE06": 4.3, "DD-PBE0": 4.1, "HISS": 3.3, "HSE06, relaxed": 4.3}, "range_in_decades": 1.5}}}, {"hop": "F moves to another place", "its_move_Å": 4.22, "its_metals": {"kept": "none", "lost": "Ga2", "gained": "GaZn"}, "saddles_on_the_way": 1, "film's_change": {"furthest_move": "F by 4.22 Å", "move_over_0.5_Å": "1 F", "bonds_made": "1 Ga–O"}, "saddle": {"its_unstable_mode_moves_most": "F", "its_anions": [{"atom": "F", "its_metals_(and_how_many_O_each_has)": "Zn at 1.95 Å (4 O)", "Bader_charge_e": -0.81}], "atoms_within_3.5_Å_of_the_moving_F_xyz": "F 0.00 0.00 0.00; Zn 0.30 1.83 -0.59; O 0.83 2.02 1.35; O -1.07 -0.42 -2.33; Ga 2.21 -1.70 0.59; Ga -0.43 1.35 2.48; O 0.87 -2.74 -0.18; In -0.39 -2.30 -1.76; O 2.95 0.01 0.44; O -0.39 -0.31 3.18; Ga 2.49 1.28 1.65; O 0.30 1.92 -2.68", "imaginary_wavenumber_cm⁻¹": 97}, "end": {"it_is": "a fluoride ion", "its_anions": [{"atom": "F", "its_metals_(and_how_many_O_each_has)": "Zn at 2.04 Å (4 O), Ga at 2.14 Å (5 O)", "Bader_charge_e": -0.81}]}, "end_over_the_start_eV": {"r²SCAN": 0.71, "HSE06": 0.7, "DD-PBE0": 0.68, "HISS": 0.62, "HSE06, relaxed": 0.71}, "barrier_eV": {"r²SCAN": 1.34, "HSE06": 1.33, "DD-PBE0": 1.35, "HISS": 1.38, "HSE06, relaxed": 1.32}, "barrier's_range_across_methods": {"eV": 0.05, "percent_of_their_mean": 4}, "zero-point_change_eV": -0.01, "rates": {"100 °C": {"prefactor_THz": 13.0, "log10_of_the_rate_per_second": {"r²SCAN": -5.0, "HSE06": -4.9, "DD-PBE0": -5.1, "HISS": -5.5, "HSE06, relaxed": -4.8}, "range_in_decades": 0.7}, "250 °C": {"prefactor_THz": 14.0, "log10_of_the_rate_per_second": {"r²SCAN": 0.2, "HSE06": 0.3, "DD-PBE0": 0.1, "HISS": -0.1, "HSE06, relaxed": 0.4}, "range_in_decades": 0.5}, "400 °C": {"prefactor_THz": 14.0, "log10_of_the_rate_per_second": {"r²SCAN": 3.1, "HSE06": 3.2, "DD-PBE0": 3.0, "HISS": 2.8, "HSE06, relaxed": 3.2}, "range_in_decades": 0.4}}}], "barriers_of_the_other_hops_that_were_found,_in_r²SCAN_at_the_lower_cutoff_eV": [1.9]}], "note_on_the_runs": "A run of rough relaxations has up to four, with the time of all and the steps of the longest.", "run_times": ["rough r²SCAN relaxations of a search, in our DFT code, 24 runs (172 atoms): 120 to 2,468 s each on 4 vCPUs (AMD EPYC, Intel Xeon).", "rough r²SCAN bands, with their saddles and descents, in our DFT code, 58 runs (172 atoms): 446 to 9,323 s each on 4 vCPUs (AMD EPYC, Intel Xeon).", "r²SCAN saddle search and single point, in our DFT code, 2 runs (172 atoms): 498 to 673 s each on 8 vCPUs (Intel Xeon).", "single points in HSE06, DD-PBE0, HISS, with the search for lower states, in our DFT code, 4 runs (172 atoms): 40 to 48 s each on one H100.", "HSE06 saddle search and single point, in our DFT code, 2 runs (172 atoms): 31 to 34 s each on one H100.", "r²SCAN relaxation and single point, in our DFT code, 2 runs (172 atoms): 569 to 757 s each on 8 vCPUs (Intel Xeon).", "HSE06 relaxation and single point, in our DFT code, 2 runs (172 atoms): 23 to 25 s each on one H100.", "the whole cell's rough r²SCAN force constants, by finite differences, in our DFT code, 3 runs (172 atoms): 219 to 237 s each on one H100."]}